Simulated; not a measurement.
{"film": "amorphous Ga–Zn oxide (Ga:Zn = 2:1)", "defect": "two H in an oxygen vacancy", "series": "Pairs of H in oxygen vacancies in amorphous Ga–Zn oxide (Ga:Zn = 2:1), from site to site", "method": "Plane-wave PAW DFT in our DFT code, at the one k-point (¼, ¼, ¼) and at the film's own fixed lattice. r²SCAN found the structures, with the middle of a smooth cutoff at 330 eV in the searches and then at 540 eV. HSE06, DD-PBE0 and HISS are single points at those structures, at 510 eV. DD-PBE0 has 1/ε∞ = 0.313 of exact exchange, by the film's calculated ε∞, and HISS is a double range-separated hybrid. An even number of electrons was relaxed without spin, and then tested for a lower magnetic state in r²SCAN, but in the hybrids only at saddles with a narrow gap. \"HSE06, relaxed\" is no single point, but has each structure converged again in HSE06. At each charge DFT relaxed starting structures about the site, and for a full shell that stayed there a learned potential proposed more. The lowest form at the site was taken, which needn't be the lowest in the cell. Where hops were searched, it then settled, step by step, into any lower minimum that it reaches with its electrons kept, either over less than 0.2 eV or, if that minimum is no hop away, by a way no higher than its lowest hop. Values are for the settled form unless they say otherwise. At charge 0 only forms with both H on metals were searched, and others may lie lower. At +2, which was searched less widely, the pair is H₂, or one H on metal with a hydroxyl near it. A hop moves an O or H by over 1.5 Å to another site, or changes what an H is bonded to. It keeps any trapped electrons at every minimum and saddle on its way, and in r²SCAN has a barrier back of at least 0.15 eV. Its barrier is r²SCAN's highest saddle over the start, with no zero-point energy or correction for images. Where it has several, those within 0.1 eV of that one were tested too, and some lower ones, as where its prefactor is large. Its rate adds the waiting time over any of them that lengthens the wait by a quarter or more in some method. An untested one may still be the slowest. A rate is along that one way, and counts no time in any minimum but the start. A hop's end may fall further. A single hop may be undone, so these aren't the activation energies of diffusion. Climbing-image nudged elastic bands (NEBs) ran towards the likeliest neighbouring minima. A saddle was sought at each hump, and any that converged was relaxed down both sides, until saddles, or NEBs with no hump, joined the two ends, or a few rounds had run. The lowest hops found are given, with each sort of end in turn. Rates are from harmonic transition-state theory with quantum modes and no thermal expansion, times Skodje and Truhlar's tunnelling factor for a parabolic barrier. A prefactor is one saddle's rate divided by exp(−barrier/kT), so it includes the zero-point energy, which the barrier leaves out. Every method's rate has r²SCAN's prefactor, in which any other mode within 15 cm⁻¹ of zero counts as 15. The modes are the whole cell's, at the lower cutoff. Structures and charges are r²SCAN's. In, Ga and Zn count as bonded to O within 2.65, 2.35 and 2.5 Å, and to H within 2.45, 2.2 and 2.25. A bond to O is broken or made if it passes that by 0.15 Å on both sides. Coordinates are in Å from the O, the vacant site, the H or the middle of two H.", "film's_making": "The film is modelled by 8 cubic, periodic and stoichiometric cells of 168 atoms, with no surface and no hydrogen of their own. A learned potential cooled each from a melt, at 10 K/ps from 1,900 to 700 K, at no pressure. r²SCAN relaxed the cells to zero pressure, though a cube keeps a shear stress of about 1 GPa, and aged them: it put a vacancy (neutral, and +2) or a proton at each O, or a hydride beside each metal atom, relaxed, undid that and relaxed again, and kept any form that was over 0.04 eV lower with no O–O or metal–metal bond. A wider search can still find lower ones. A sputtered or ALD film isn't made so, and its structure may differ.", "known_errors": "At 34 sites r²SCAN's search was repeated with twice the effort and another seed. Of their 50 lowest barriers, 37 stayed within 0.05 eV. The rest moved by a median of 24%, and three several-fold, mostly as the defect began in another form. At the full cutoff and with opposite finite differences, 12 hops' r²SCAN prefactors moved by 0.08 of a decade (root mean square; 20%), but the harmonic approximation itself wasn't tested. Converged again in cells eight times as large, in r²SCAN at the lower cutoff, 61 barriers moved by 0.10 eV (root mean square; 12% of their mean), and most where the defect rearranges the film widely. Nine more had saddles whose filled level lay over r²SCAN's conduction edge or within 0.3 eV of it, and at least four of those ionised. Even with their electrons kept at the defect, the nine fell by 25% on average (17% in HSE06 at those structures), and two by over 75%. At the same structures, 31 r²SCAN barriers differed in VASP by 0.05 eV (root mean square; 6%). Against the RPA at the same structures, 36 barriers of defects with H were on average 12% lower in r²SCAN, and 7 to 8% in HSE06 and DD-PBE0, while HISS's scattered by 12%. For 24 of bare vacancies, the root mean square difference was 5% in HSE06 and DD-PBE0, 10% in r²SCAN and 14% in HISS.", "lab_check": "We found no measured barrier or rate that is known to be this defect's, so these values are unchecked. Models of films' anneals and transistors' drift that were built on like calculations have missed their tests against measurements.", "cell": {"atoms": "Ga48 Zn24 O96", "side_Å": 12.84, "film's_density_g/cm³": 5.08}, "site": "cell 6, site 79 (Ga3), an O that was chosen at random, apart from its cell's others", "charges": [{"charge": "0", "start": {"vacant_O_site_in_the_perfect_film": {"its_metals_(and_how_many_O_each_has)": "Ga at 1.87 Å (4 O), Ga at 1.90 Å (4 O), Ga at 1.94 Å (4 O)", "Bader_charge_e": -1.31, "electron's_potential_energy_over_the_mean_at_O_eV": -0.77}, "hydrogen_is": "two H on metals", "hydrogen": [{"nearest_O_Å": 2.533, "its_metals": "Ga at 1.67 Å (3 O), Ga at 1.73 Å (3 O)", "other_H_Å": 2.047, "Bader_charge_e": -0.48}, {"nearest_O_Å": 2.585, "its_metals": "Ga at 1.52 Å (3 O)", "other_H_Å": 2.047, "Bader_charge_e": -0.37}]}, "search": "31 relaxations at neighbouring places, 11 NEBs and 16 saddles", "hops": [{"hop": "H moves among the metals", "saddles_on_the_way": 2, "H_moves_Å": [0.57, 3.31], "film's_change": {"furthest_move": "Ga by 1.34 Å", "move_over_0.5_Å": "1 Ga and 3 O", "bonds_broken": "1 Ga–O and 2 Zn–O", "bonds_made": "1 Ga–O"}, "saddle": {"its_unstable_mode_moves_most": "H", "hydrogen": [{"nearest_O_Å": 2.692, "its_metals": "Ga at 1.66 Å (3 O), Ga at 1.84 Å (3 O)", "other_H_Å": 2.657, "Bader_charge_e": -0.48}, {"nearest_O_Å": 2.484, "its_metals": "Ga at 1.52 Å (2 O)", "other_H_Å": 2.657, "Bader_charge_e": -0.29}], "atoms_within_3.5_Å_of_the_moving_H_xyz": "H 0.00 0.00 0.00; Ga 1.43 0.35 -0.38; Ga -1.03 1.91 1.17; O -2.29 0.70 0.67; O 0.61 1.56 1.85; H -0.41 2.59 -0.42; O 1.86 -0.70 -1.76; O -0.38 -2.41 -1.47; O -1.60 0.26 -2.47; O 2.87 1.24 0.17; O -0.67 -0.69 2.99; Zn 1.19 -0.20 2.97; Zn 1.52 -2.56 -1.28; Zn -2.97 0.81 -1.21; Ga -1.28 -1.51 -2.75; O 2.25 -2.56 0.53", "imaginary_wavenumber_cm⁻¹": 54}, "end": {"hydrogen_is": "two H on metals", "hydrogen": [{"nearest_O_Å": 2.453, "its_metals": "Ga at 1.66 Å (3 O), Ga at 1.77 Å (3 O)", "other_H_Å": 4.376, "Bader_charge_e": -0.46}, {"nearest_O_Å": 2.403, "its_metals": "Ga at 1.58 Å (3 O), Zn at 1.80 Å (3 O)", "other_H_Å": 4.376, "Bader_charge_e": -0.41}]}, "end_over_the_start_eV": {"r²SCAN": 0.58, "HSE06": 0.59, "DD-PBE0": 0.62, "HISS": 0.64, "HSE06, relaxed": 0.59}, "barrier_eV": {"r²SCAN": 0.94, "HSE06": 0.99, "DD-PBE0": 1.02, "HISS": 1.06, "HSE06, relaxed": 1.0}, "barrier's_range_across_methods": {"eV": 0.12, "percent_of_their_mean": 12}, "zero-point_change_eV": -0.05, "other_saddles_that_slow_it": [{"over_r²SCAN's_highest_eV": {"r²SCAN": -0.03, "HSE06": -0.01, "DD-PBE0": -0.01, "HISS": 0.01}, "imaginary_wavenumber_cm⁻¹": 41, "zero-point_change_eV": -0.06, "prefactor_THz": {"100 °C": 26.0, "250 °C": 21.0, "400 °C": 19.0}}], "rates": {"100 °C": {"prefactor_THz": 29.0, "log10_of_the_rate_per_second": {"r²SCAN": 0.6, "HSE06": -0.1, "DD-PBE0": -0.7, "HISS": -1.3, "HSE06, relaxed": -0.2}, "range_in_decades": 1.9, "H's_rate_over_D's": 1.1}, "250 °C": {"prefactor_THz": 24.0, "log10_of_the_rate_per_second": {"r²SCAN": 4.1, "HSE06": 3.6, "DD-PBE0": 3.2, "HISS": 2.7, "HSE06, relaxed": 3.5}, "range_in_decades": 1.4, "H's_rate_over_D's": 1.1}, "400 °C": {"prefactor_THz": 22.0, "log10_of_the_rate_per_second": {"r²SCAN": 6.1, "HSE06": 5.6, "DD-PBE0": 5.4, "HISS": 5.0, "HSE06, relaxed": 5.6}, "range_in_decades": 1.1, "H's_rate_over_D's": 1.1}}, "notes": ["Its rates, and H's over D's (in r²SCAN), count the other saddle given too, while the barrier and the prefactor beside them are those of r²SCAN's highest alone. A height over it is from single points at both saddles, as the search left them, with spin tested only at a narrow gap. Relaxed HSE06 takes HSE06's."]}, {"hop": "from two H on metals to H₂", "saddles_on_the_way": 1, "H_moves_Å": [3.95, 2.56], "film's_change": {"furthest_move": "O by 0.75 Å", "move_over_0.5_Å": "1 O and 1 Ga", "bonds_broken": "1 Zn–O", "bonds_made": "1 Ga–O"}, "saddle": {"its_unstable_mode_moves_most": "H", "hydrogen": [{"nearest_O_Å": 2.63, "its_metals": "Ga at 1.98 Å (3 O), Ga at 2.05 Å (3 O), Ga at 2.16 Å (3 O)", "other_H_Å": 0.929, "Bader_charge_e": -0.01}, {"nearest_O_Å": 2.434, "its_metals": "Ga at 1.67 Å (3 O)", "other_H_Å": 0.929, "Bader_charge_e": -0.23}], "atoms_within_3.5_Å_of_the_moving_H_xyz": "H 0.00 0.00 0.00; H 0.30 -0.78 -0.40; Ga 0.02 1.97 -0.10; Ga -0.99 0.19 1.79; Ga 1.97 -0.83 -0.33; O 1.78 1.77 -0.79; O 0.56 -0.43 2.56; O -1.62 -1.61 -1.64; O -2.25 -1.12 1.47; O 2.90 -0.37 1.11; Zn -2.99 -1.06 -0.38; O -0.97 2.82 -1.42; O 2.54 -0.49 -2.09; O -3.17 0.96 -0.39; O 2.16 -2.61 -0.70", "imaginary_wavenumber_cm⁻¹": 468}, "end": {"hydrogen_is": "H₂", "hydrogen": [{"nearest_O_Å": 2.47, "other_H_Å": 0.742, "Bader_charge_e": 0.03}, {"nearest_O_Å": 2.373, "other_H_Å": 0.742, "Bader_charge_e": -0.04}], "trapped_electrons": {"of_the_highest_filled_level": "Ga with 3 O has 17% (and gains 0.68 e), Ga with 3 O has 14% (and gains 0.55 e)", "closest_of_those_metals": "Ga–Ga at 2.52 Å, against 3.33 in the perfect film"}}, "end_over_the_start_eV": {"r²SCAN": 0.61, "HSE06": 0.67, "DD-PBE0": 0.76, "HISS": 0.9, "HSE06, relaxed": 0.67}, "barrier_eV": {"r²SCAN": 1.27, "HSE06": 1.32, "DD-PBE0": 1.4, "HISS": 1.53, "HSE06, relaxed": 1.32}, "barrier's_range_across_methods": {"eV": 0.26, "percent_of_their_mean": 19}, "zero-point_change_eV": -0.05, "rates": {"100 °C": {"prefactor_THz": 34.0, "log10_of_the_rate_per_second": {"r²SCAN": -3.6, "HSE06": -4.3, "DD-PBE0": -5.4, "HISS": -7.2, "HSE06, relaxed": -4.4}, "range_in_decades": 3.6, "H's_rate_over_D's": 1.6}, "250 °C": {"prefactor_THz": 24.0, "log10_of_the_rate_per_second": {"r²SCAN": 1.1, "HSE06": 0.7, "DD-PBE0": -0.1, "HISS": -1.4, "HSE06, relaxed": 0.6}, "range_in_decades": 2.5, "H's_rate_over_D's": 1.5}, "400 °C": {"prefactor_THz": 21.0, "log10_of_the_rate_per_second": {"r²SCAN": 3.8, "HSE06": 3.4, "DD-PBE0": 2.8, "HISS": 1.8, "HSE06, relaxed": 3.4}, "range_in_decades": 2.0, "H's_rate_over_D's": 1.4}}}, {"hop": "from two H on metals to one H on metal and a hydroxyl", "saddles_on_the_way": 1, "H_moves_Å": [2.79, 0.23], "film's_change": {"furthest_move": "O by 0.87 Å", "move_over_0.5_Å": "1 O and 1 Ga", "bonds_broken": "1 Zn–O"}, "saddle": {"its_unstable_mode_moves_most": "H", "hydrogen": [{"nearest_O_Å": 1.389, "next_O_Å": 2.33, "between_those_O_Å": 2.81, "nearest_O's_metals": "Ga at 1.83 Å (4 O), Ga at 1.85 Å (3 O)", "its_metals": "Ga at 1.73 Å (3 O), Ga at 2.04 Å (3 O)", "other_H_Å": 2.14, "Bader_charge_e": 0.04}, {"nearest_O_Å": 2.624, "its_metals": "Ga at 1.52 Å (3 O)", "other_H_Å": 2.14, "Bader_charge_e": -0.37}], "atoms_within_3.5_Å_of_the_moving_H_xyz": "H 0.00 0.00 0.00; O 0.22 0.68 -1.19; Ga 1.44 0.93 0.17; Ga 0.13 -0.80 1.87; H 1.39 -1.62 -0.16; O -2.31 -0.11 -0.26; Ga -1.54 0.99 -1.57; Zn -1.93 -2.08 -0.20; O -1.16 -2.12 1.62; O 1.16 2.36 1.32; O -0.62 -2.62 -1.53; Ga -2.85 0.95 1.14; O 3.07 0.93 -0.60; O -0.50 0.50 3.22; Ga -0.27 2.21 2.49; O -1.82 2.42 1.51; Ga 2.88 -1.90 -0.17; O 1.67 -1.37 2.71", "imaginary_wavenumber_cm⁻¹": 1437}, "end": {"hydrogen_is": "one H on metal and a hydroxyl", "hydrogen": [{"nearest_O_Å": 0.97, "next_O_Å": 2.28, "between_those_O_Å": 3.17, "nearest_O's_metals": "Ga at 1.89 Å (4 O), Ga at 1.97 Å (3 O)", "other_H_Å": 2.731, "Bader_charge_e": 0.58}, {"nearest_O_Å": 2.561, "its_metals": "Ga at 1.53 Å (3 O)", "other_H_Å": 2.731, "Bader_charge_e": -0.38}], "trapped_electrons": {"of_the_highest_filled_level": "Ga with 3 O has 19% (and gains 0.69 e), Ga with 3 O has 15% (and gains 0.52 e)", "closest_of_those_metals": "Ga–Ga at 2.49 Å, against 3.33 in the perfect film"}}, "end_over_the_start_eV": {"r²SCAN": 0.42, "HSE06": 0.34, "DD-PBE0": 0.36, "HISS": 0.41, "HSE06, relaxed": 0.34}, "barrier_eV": {"r²SCAN": 2.2, "HSE06": 2.21, "DD-PBE0": 2.28, "HISS": 2.42, "HSE06, relaxed": 2.21}, "barrier's_range_across_methods": {"eV": 0.22, "percent_of_their_mean": 10}, "zero-point_change_eV": -0.07, "rates": {"100 °C": {"prefactor_THz": 1500.0, "log10_of_the_rate_per_second": {"r²SCAN": -14.5, "HSE06": -14.7, "DD-PBE0": -15.6, "HISS": -17.5, "HSE06, relaxed": -14.7}, "range_in_decades": 3.0, "H's_rate_over_D's": 6.0}, "250 °C": {"prefactor_THz": 320.0, "log10_of_the_rate_per_second": {"r²SCAN": -6.6, "HSE06": -6.8, "DD-PBE0": -7.5, "HISS": -8.8, "HSE06, relaxed": -6.8}, "range_in_decades": 2.1, "H's_rate_over_D's": 2.3}, "400 °C": {"prefactor_THz": 200.0, "log10_of_the_rate_per_second": {"r²SCAN": -2.1, "HSE06": -2.2, "DD-PBE0": -2.8, "HISS": -3.8, "HSE06, relaxed": -2.2}, "range_in_decades": 1.7, "H's_rate_over_D's": 1.8}}}]}], "note_on_the_runs": "A run of rough relaxations has up to four, with the time of all and the steps of the longest.", "run_times": ["rough r²SCAN relaxations of a search, in our DFT code, 8 runs (169 atoms): 696 to 1,769 s each on 4 vCPUs (AMD EPYC, Intel Xeon).", "rough r²SCAN bands, with their saddles and descents, in our DFT code, 11 runs (169 atoms): 776 to 4,123 s each on 4 vCPUs (AMD EPYC, Intel Xeon).", "r²SCAN saddle search and single point, in our DFT code, 3 runs (169 atoms): 182 to 219 s each on 8 vCPUs (AMD EPYC).", "single points in HSE06, DD-PBE0, HISS, with the search for lower states, in our DFT code, 6 runs (169 atoms): 38 to 57 s each on one H100.", "HSE06 saddle search and single point, in our DFT code, 3 runs (169 atoms): 28 to 33 s each on one H100.", "r²SCAN relaxation and single point, in our DFT code, 3 runs (169 atoms): 142 to 174 s each on 8 vCPUs (AMD EPYC).", "HSE06 relaxation and single point, in our DFT code, 3 runs (169 atoms): 26 to 34 s each on one H100.", "the whole cell's rough r²SCAN force constants, by finite differences, in our DFT code, 5 runs (169 atoms): 168 to 251 s each on one H100.", "single points in r²SCAN, HSE06, DD-PBE0, HISS, with the search for lower states, in our DFT code, 2 runs (169 atoms): 43 to 53 s each on one H100."]}